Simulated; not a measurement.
{"capacitor": "A film of tetragonal (P4mm) BaTiO₃ (001), 17 cation planes thick, ending in BaO, at the polar bulk's lattice, between Al(001) electrodes", "method": "Plane-wave PAW r²SCAN+rVV10 and HSE06 in VASP, in a shorted, periodic stack, from interfaces that the learned potential PET-MAD proposed.", "no_result": "The electrons didn't reach self-consistency. ", "run_times": ["search for an interface's structure with the learned potential PET-MAD, 2 runs (27 atoms): 25 to 26 s each on 8 vCPUs (AMD EPYC, Intel Xeon).", "first relaxation of a capacitor with the learned potential PET-MAD (52 atoms): 12 s on 8 vCPUs (Intel Xeon).", "PBEsol single points of a capacitor, and of a crystal that repeats its film's middle, in Quantum ESPRESSO (52 atoms): 560 s on 32 vCPUs (AMD EPYC)."]}